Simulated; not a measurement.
{"series": "N replaced by 3 F, on bare TiN(100)", "what_changes": "the coverage", "about": "These values are gathered from the members' own records, and the series may have further members that aren't given here. A pair of members is compared in the methods that have both. The methods disagree on it if two put it in opposite orders, each by more than any stated margin, and it's otherwise too close to tell if one is within that margin. Signs are counted likewise. A percentage is null where the mean size is within the margin. Agreement between methods doesn't show that they're right.", "quantities": [{"quantity": "the mean energy of N(surface) + 3 HF(g) → 3 F(surface) + NH₃(g), in eV", "methods_and_checks": ["r²SCAN+rVV10, on the lowest structures that a search on learned potentials and DFT's relaxations found. A mean or a change counts from the starting surface. RPBE and rev-vdW-DF2 are single points on the r²SCAN+rVV10 structures and lattice, and of those only rev-vdW-DF2 has dispersion. The cell keeps the untreated lattice, so a modified layer can be strained. Energies have no zero-point, thermal or spin–orbit terms, and none is a barrier. These values haven't been checked against measurements."], "members": [{"member": "1.4 per nm², or 1/8 for each (1×1) cell of the unreconstructed face", "note": "The added atoms lie on the surface, and break none of its back bonds.", "r²SCAN+rVV10": -3.57, "RPBE": -2.68, "rev-vdW-DF2": -3.06}, {"member": "2.8 per nm², or 1/4 for each (1×1) cell of the unreconstructed face", "note": "Back bonds broken in the cell, besides those of the atoms that were exchanged: 3. Added atoms that lie beneath a neighbour: 0. Atoms other than H, N, O, S and halogens that lie over 1.2 Å from the starting places that they best match: 1 Ti (up to 5.1 Å; 1 lifted by over 1.5 Å, and at most 2.0). New bonds among the surface's own atoms: 1 Ti–N.", "r²SCAN+rVV10": -3.48, "RPBE": -2.52, "rev-vdW-DF2": -2.95}, {"member": "5.6 per nm², or 1/2 for each (1×1) cell of the unreconstructed face", "note": "Back bonds broken in the cell, besides those of the atoms that were exchanged: 4. Added atoms that lie beneath a neighbour: 0. Atoms other than H, N, O, S and halogens that lie over 1.2 Å from the starting places that they best match: 2 Ti (up to 5.3 Å; 2 lifted by over 1.5 Å, and at most 2.5). New bonds among the surface's own atoms: 2 Ti–N.", "r²SCAN+rVV10": -3.83, "RPBE": -2.85, "rev-vdW-DF2": -3.19}, {"member": "8.4 per nm², or 3/4 for each (1×1) cell of the unreconstructed face", "note": "Back bonds broken in the cell, besides those of the atoms that were exchanged: 5. Added atoms that lie beneath a neighbour: 6. Atoms other than H, N, O, S and halogens that lie over 1.2 Å from the starting places that they best match: 4 Ti (up to 5.1 Å; 3 lifted by over 1.5 Å, and at most 3.7). New bonds among the surface's own atoms: 1 Ti–N.", "r²SCAN+rVV10": -3.41, "RPBE": -2.52, "rev-vdW-DF2": -2.77}], "agreement": {"margin": 0.03, "all methods": {"on_each_member's_sign": {"agree": 4, "disagree": 0}, "on_each_pair's_order": {"agree": 5, "disagree": 0, "too_close_to_tell": 1}}, "RPBE against r²SCAN+rVV10": {"on_each_member's_sign": {"agree": 4, "disagree": 0}, "on_each_pair's_order": {"agree": 5, "disagree": 0, "too_close_to_tell": 1}, "mean_difference": 0.93, "mean_absolute_difference_as_percent_of_the_mean_size": 26.0, "mean_absolute_difference_in_changes_between_members_as_percent_of_their_mean_size": 25.2}, "rev-vdW-DF2 against r²SCAN+rVV10": {"on_each_member's_sign": {"agree": 4, "disagree": 0}, "on_each_pair's_order": {"agree": 6, "disagree": 0}, "mean_difference": 0.58, "mean_absolute_difference_as_percent_of_the_mean_size": 16.2, "mean_absolute_difference_in_changes_between_members_as_percent_of_their_mean_size": 37.0}}}, {"quantity": "the change of the work function, in eV", "methods_and_checks": [{"for": ["1.4 per nm², or 1/8 for each (1×1) cell of the unreconstructed face"], "about": "r²SCAN+rVV10, on the lowest structures that a search on learned potentials and DFT's relaxations found. A mean or a change counts from the starting surface. RPBE and rev-vdW-DF2 are single points on the r²SCAN+rVV10 structures and lattice, and of those only rev-vdW-DF2 has dispersion. The cell keeps the untreated lattice, so a modified layer can be strained. Energies have no zero-point, thermal or spin–orbit terms, and none is a barrier. These values haven't been checked against measurements."}, {"for": ["2.8 per nm², or 1/4 for each (1×1) cell of the unreconstructed face", "5.6 per nm², or 1/2 for each (1×1) cell of the unreconstructed face", "8.4 per nm², or 3/4 for each (1×1) cell of the unreconstructed face"], "about": "r²SCAN+rVV10, on the lowest structures that a search on learned potentials and DFT's relaxations found. A mean or a change counts from the starting surface. RPBE and rev-vdW-DF2 are single points on the r²SCAN+rVV10 structures and lattice, and of those only rev-vdW-DF2 has dispersion. The cell keeps the untreated lattice, so a modified layer can be strained. Energies have no zero-point, thermal or spin–orbit terms, and none is a barrier. These values haven't been checked against measurements. A rebuilt layer's shift of levels depends on the structure that its search ended in, which all the methods share. In 76 such layers a second search moved it by a mean 22% (0.24 eV) in r²SCAN+rVV10, and by up to 2 eV, with a change of sign. It moved 78 plain overlayers' shifts by a mean 4%, and seven of those by 0.05 to 0.5 eV."}], "members": [{"member": "1.4 per nm², or 1/8 for each (1×1) cell of the unreconstructed face", "r²SCAN+rVV10": 1.5, "RPBE": 1.49, "rev-vdW-DF2": 1.4}, {"member": "2.8 per nm², or 1/4 for each (1×1) cell of the unreconstructed face", "r²SCAN+rVV10": 0.93, "RPBE": 0.96, "rev-vdW-DF2": 0.85}, {"member": "5.6 per nm², or 1/2 for each (1×1) cell of the unreconstructed face", "r²SCAN+rVV10": 2.95, "RPBE": 2.6, "rev-vdW-DF2": 2.36}, {"member": "8.4 per nm², or 3/4 for each (1×1) cell of the unreconstructed face", "r²SCAN+rVV10": 2.03, "RPBE": 1.85, "rev-vdW-DF2": 1.62}], "agreement": {"margin": 0.03, "all methods": {"on_each_member's_sign": {"agree": 4, "disagree": 0}, "on_each_pair's_order": {"agree": 6, "disagree": 0}}, "RPBE against r²SCAN+rVV10": {"on_each_member's_sign": {"agree": 4, "disagree": 0}, "on_each_pair's_order": {"agree": 6, "disagree": 0}, "mean_difference": -0.127, "mean_absolute_difference_as_percent_of_the_mean_size": 7.7, "mean_absolute_difference_in_changes_between_members_as_percent_of_their_mean_size": 19.9}, "rev-vdW-DF2 against r²SCAN+rVV10": {"on_each_member's_sign": {"agree": 4, "disagree": 0}, "on_each_pair's_order": {"agree": 6, "disagree": 0}, "mean_difference": -0.295, "mean_absolute_difference_as_percent_of_the_mean_size": 15.9, "mean_absolute_difference_in_changes_between_members_as_percent_of_their_mean_size": 27.9}}}, {"quantity": "the energy to take off TiF(g), in eV", "methods_and_checks": ["r²SCAN+rVV10. Each value is one local removal from the lowest structure that a search found, with ligands from within 5 Å. What stays behind was only relaxed, so a value is an upper bound, and can jump by several eV between members with the atom that was within reach and how well its hole heals. All the methods share those structures, so their agreement doesn't make such a jump a trend in etching. None has been checked against a measurement. RPBE and rev-vdW-DF2 are single points on the r²SCAN+rVV10 structures and lattice, and of those only rev-vdW-DF2 has dispersion. The cell keeps the untreated lattice, so a modified layer can be strained. Energies have no zero-point, thermal or spin–orbit terms, and none is a barrier."], "members": [{"member": "1.4 per nm², or 1/8 for each (1×1) cell of the unreconstructed face", "note": "Bonds cut: 5 Ti–N and 2 Ti–F. It had 1 of its 1 ligand, but by the net change it left 1 of those behind, and took 1 from other atoms.", "r²SCAN+rVV10": 6.52, "RPBE": 5.42, "rev-vdW-DF2": 6.78}, {"member": "5.6 per nm², or 1/2 for each (1×1) cell of the unreconstructed face", "note": "Bonds cut: 1 Ti–N and 4 Ti–F. It had 1 of its 1 ligand already.", "r²SCAN+rVV10": 5.51, "RPBE": 4.48, "rev-vdW-DF2": 5.37}, {"member": "8.4 per nm², or 3/4 for each (1×1) cell of the unreconstructed face", "note": "Bonds cut: 4 Ti–F. It had 1 of its 1 ligand already.", "r²SCAN+rVV10": 5.14, "RPBE": 3.72, "rev-vdW-DF2": 4.69}], "agreement": {"margin": 0.03, "all methods": {"on_each_member's_sign": {"agree": 3, "disagree": 0}, "on_each_pair's_order": {"agree": 3, "disagree": 0}}, "RPBE against r²SCAN+rVV10": {"on_each_member's_sign": {"agree": 3, "disagree": 0}, "on_each_pair's_order": {"agree": 3, "disagree": 0}, "mean_difference": -1.18, "mean_absolute_difference_as_percent_of_the_mean_size": 20.7, "mean_absolute_difference_in_changes_between_members_as_percent_of_their_mean_size": 28.3}, "rev-vdW-DF2 against r²SCAN+rVV10": {"on_each_member's_sign": {"agree": 3, "disagree": 0}, "on_each_pair's_order": {"agree": 3, "disagree": 0}, "mean_difference": -0.11, "mean_absolute_difference_as_percent_of_the_mean_size": 5.0, "mean_absolute_difference_in_changes_between_members_as_percent_of_their_mean_size": 51.4}}}, {"quantity": "the energy to take off NF₃(g), in eV", "methods_and_checks": ["r²SCAN+rVV10. Each value is one local removal from the lowest structure that a search found, with ligands from within 5 Å. What stays behind was only relaxed, so a value is an upper bound, and can jump by several eV between members with the atom that was within reach and how well its hole heals. All the methods share those structures, so their agreement doesn't make such a jump a trend in etching. None has been checked against a measurement. RPBE and rev-vdW-DF2 are single points on the r²SCAN+rVV10 structures and lattice, and of those only rev-vdW-DF2 has dispersion. The cell keeps the untreated lattice, so a modified layer can be strained. Energies have no zero-point, thermal or spin–orbit terms, and none is a barrier."], "members": [{"member": "1.4 per nm², or 1/8 for each (1×1) cell of the unreconstructed face", "note": "Bonds cut: 5 Ti–N and 7 Ti–F. It had none of its 3 ligands, and took 3 from other atoms. With the rest in its lowest known form it would be 16.11 eV in r²SCAN+rVV10.", "r²SCAN+rVV10": 16.38, "RPBE": 13.85, "rev-vdW-DF2": 15.3}, {"member": "2.8 per nm², or 1/4 for each (1×1) cell of the unreconstructed face", "note": "Bonds cut: 5 Ti–N and 8 Ti–F. It had none of its 3 ligands, and took 3 from other atoms. Its own record lists a doubt.", "r²SCAN+rVV10": 18.58, "RPBE": 15.84, "rev-vdW-DF2": 17.45}, {"member": "5.6 per nm², or 1/2 for each (1×1) cell of the unreconstructed face", "note": "Bonds cut: 4 Ti–N and 5 Ti–F. It had none of its 3 ligands, and took 3 from other atoms.", "r²SCAN+rVV10": 17.7, "RPBE": 15.19, "rev-vdW-DF2": 16.34}, {"member": "8.4 per nm², or 3/4 for each (1×1) cell of the unreconstructed face", "note": "Bonds cut: 4 Ti–N and 5 Ti–F. It had none of its 3 ligands, and took 3 from other atoms.", "r²SCAN+rVV10": 17.34, "RPBE": 14.93, "rev-vdW-DF2": 16.35}], "agreement": {"margin": 0.03, "all methods": {"on_each_member's_sign": {"agree": 4, "disagree": 0}, "on_each_pair's_order": {"agree": 5, "disagree": 0, "too_close_to_tell": 1}}, "RPBE against r²SCAN+rVV10": {"on_each_member's_sign": {"agree": 4, "disagree": 0}, "on_each_pair's_order": {"agree": 6, "disagree": 0}, "mean_difference": -2.55, "mean_absolute_difference_as_percent_of_the_mean_size": 14.6, "mean_absolute_difference_in_changes_between_members_as_percent_of_their_mean_size": 14.5}, "rev-vdW-DF2 against r²SCAN+rVV10": {"on_each_member's_sign": {"agree": 4, "disagree": 0}, "on_each_pair's_order": {"agree": 5, "disagree": 0, "too_close_to_tell": 1}, "mean_difference": -1.14, "mean_absolute_difference_as_percent_of_the_mean_size": 6.5, "mean_absolute_difference_in_changes_between_members_as_percent_of_their_mean_size": 16.7}}}, {"quantity": "the energy to take off TiF₄(g), in eV", "methods_and_checks": ["r²SCAN+rVV10. Each value is one local removal from the lowest structure that a search found, with ligands from within 5 Å. What stays behind was only relaxed, so a value is an upper bound, and can jump by several eV between members with the atom that was within reach and how well its hole heals. All the methods share those structures, so their agreement doesn't make such a jump a trend in etching. None has been checked against a measurement. RPBE and rev-vdW-DF2 are single points on the r²SCAN+rVV10 structures and lattice, and of those only rev-vdW-DF2 has dispersion. The cell keeps the untreated lattice, so a modified layer can be strained. Energies have no zero-point, thermal or spin–orbit terms, and none is a barrier."], "members": [{"member": "2.8 per nm², or 1/4 for each (1×1) cell of the unreconstructed face", "note": "Bonds cut: 1 Ti–N and 4 Ti–F. It had 4 of its 4 ligands already.", "r²SCAN+rVV10": 3.75, "RPBE": 1.66, "rev-vdW-DF2": 3.08}, {"member": "5.6 per nm², or 1/2 for each (1×1) cell of the unreconstructed face", "note": "Bonds cut: 1 Ti–N and 5 Ti–F. It had 4 of its 4 ligands, but by the net change it left 1 of those behind, and took 1 from other atoms.", "r²SCAN+rVV10": 2.83, "RPBE": 0.69, "rev-vdW-DF2": 1.75}, {"member": "8.4 per nm², or 3/4 for each (1×1) cell of the unreconstructed face", "note": "Bonds cut: 6 Ti–F. It had 4 of its 4 ligands, but by the net change it left 1 of those behind, and took 1 from other atoms. Its own record lists a doubt.", "r²SCAN+rVV10": 2.66, "RPBE": 0.5, "rev-vdW-DF2": 1.43}], "agreement": {"margin": 0.03, "all methods": {"on_each_member's_sign": {"agree": 3, "disagree": 0}, "on_each_pair's_order": {"agree": 3, "disagree": 0}}, "RPBE against r²SCAN+rVV10": {"on_each_member's_sign": {"agree": 3, "disagree": 0}, "on_each_pair's_order": {"agree": 3, "disagree": 0}, "mean_difference": -2.13, "mean_absolute_difference_as_percent_of_the_mean_size": 69.2, "mean_absolute_difference_in_changes_between_members_as_percent_of_their_mean_size": 6.4}, "rev-vdW-DF2 against r²SCAN+rVV10": {"on_each_member's_sign": {"agree": 3, "disagree": 0}, "on_each_pair's_order": {"agree": 3, "disagree": 0}, "mean_difference": -0.993, "mean_absolute_difference_as_percent_of_the_mean_size": 32.3, "mean_absolute_difference_in_changes_between_members_as_percent_of_their_mean_size": 51.4}}}]}